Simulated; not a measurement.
{"formula": "Ca3Al2TiO8", "space_group": "P2_1", "property": "band gap", "method": {"name": "HSE06, without phonons or spin–orbit coupling, but for the values that name the coupling", "program": "dft"}, "notes": ["Coordinates of k are in the reciprocal axes of the conventional cell."], "values": {"band_gap_eV": 4.79, "gap_type": "direct", "valence_top_at": "zone-boundary point k = (0, 0, 0.5)", "conduction_bottom_at": "zone-boundary point k = (0, 0, 0.5)", "least_direct_gap_eV": 4.79, "band_gap_with_spin_orbit_eV": 4.79}, "structure": {"cell": {"a": 5.45, "b": 5.316, "c": 10.895, "beta": 90.22}, "sites": [["Ca", "2a", 0.2199, 0, 0.1863], ["Ca", "2a", 0.2231, 0.9976, 0.8121], ["Ca", "2a", 0.2353, 0.9877, 0.5005], ["Al", "2a", 0.2563, 0.4907, 0.6747], ["Al", "2a", 0.3246, 0.5387, 0.9977], ["Ti", "2a", 0.2635, 0.4908, 0.3354], ["O", "2a", 0.0044, 0.7366, 0.6545], ["O", "2a", 0.0055, 0.2424, 0.6549], ["O", "2a", 0.1797, 0.4706, 0.136], ["O", "2a", 0.1909, 0.4778, 0.8548], ["O", "2a", 0.3163, 0.4895, 0.5028], ["O", "2a", 0.3925, 0.8693, 0.0002], ["O", "2a", 0.495, 0.7407, 0.6966], ["O", "2a", 0.4967, 0.7466, 0.3029]], "relaxed_in": "r²SCAN", "starting_structure": "a guess, made by putting other elements into another crystal's structure, and relaxing or resizing it with learned potentials"}, "ground_state": {"method": "r²SCAN", "program": "dft", "energy_above_hull_meV_per_atom": 0, "band_gap_eV": 3.56, "magnetic_order": "none"}, "notes_on_the_results": {"notes": ["Spin–orbit coupling doesn't change the gap in r²SCAN on this structure, and so is taken not to change HSE06's."], "on_the_method": {"known_error": "In our tests on 35 oxides of early transition metals to which it gave over 4 eV, HSE06's gap was always wider than the measured one, mostly an edge of absorption, by 1.0 eV on average."}}, "run_times": {"this_property": ["HSE06 single point with band energies (28 atoms, 18 k-points, bands at 7 k-points): 40 s on 16 vCPUs (AMD EPYC).", "r²SCAN+SOC single point with band energies (28 atoms, 36 k-points, with a search for the band edges over many further k-points): 99 s on 16 vCPUs (AMD EPYC).", "Together these used 37 vCPU-minutes.", "Of these, the runs added for a study of the band edges with spin–orbit coupling (methods run: r²SCAN+SOC) used 26 vCPU-minutes.", "A calculation may also rest on runs that weren't added for it."]}}